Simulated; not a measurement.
{"property": "local vibrational modes of a defect", "host": "bixbyite Y₂O₃", "formula": "Y2O3", "defect": "Hf on a site of Y paired with Si on a site of Y", "symbol": "Hf_Y–Si_Y", "charge": "-1", "space_group_of_the_host": "Ia-3", "series": ["Local modes of Si on a site of Y paired with another defect, in bixbyite Y₂O₃", "Local modes of Hf_Y–Si_Y in bixbyite Y₂O₃, by charge", "Local modes of Hf_Y–Si_Y(-1) across hosts"], "method": "Every value is calculated by DFT, and not measured, in the plane-wave PAW program VASP 6.6.1, and is in the meta-GGA r²SCAN unless it's under another method's name. The cell has 80 sites, on the lattice of r²SCAN in our DFT code, with one mean-value k-point, a cutoff of 500 eV and the PAW files Hf_sv_GW, O_GW_new, Si and Y_sv. Its charge has a uniform background, and its forces no correction for that. Each run began with a rough one in PBEsol, from neutral atoms, whose mismatch in charge can set off a BRMIX warning there. The form and spin that it starts from were the lowest at this charge in HSE06, in a search of many sites, shapes and spins in our DFT code, on an earlier build, in which this charge is stable for some Fermi levels. That leaves out states whose carrier spreads into the host's bands. Such a search misses a lower form in about 4% of cases. r²SCAN relaxed that start, and moved the light atom (Si#1) by ±0.02 Å along three axes. The other force constants began as the perfect supercell's in r²SCAN, with guessed springs for new bonds. Those that a local mode needs were then calculated, by further moves along it, until at least 95% of it lay along calculated moves. That analysis is by our own code. To compare methods, the screened hybrid HSE06 and the GGAs PBEsol and RPBE were each set to relax the defect in that cell, and to move it there along the highest of those modes, up to three (only the highest of a degenerate set), allowing for a small change in their shape. All keep that one lattice. Each method's own would change its values. There is no dispersion term, spin–orbit coupling, temperature or zero-point expansion of the lattice.", "lab_check": "For modes of heavier atoms, r²SCAN passed a check against 45 measured lines in semiconductors, with none in an oxide. It found no mode for one. Its harmonic values of the rest were 2.0% off on average and 9% at worst, and its changes between defects in one host were 8% off, with the right sign in 269 of the 270 that were over 3%. HSE06 was about 2% off, and PBEsol and RPBE 3 to 4% too low. Over both H and heavier atoms, 45 isotope shifts were 4.6% off. Most of the measured lines were read in abstracts, reviews and tables, and no mode in a gap of the host's bands was among them.", "known_error": "In 95 defects in oxides, nitrides and other crystals with wide gaps, a cell of about twice this size changed local modes by 0.5% on average and 2.6% at most, but for one that relaxed otherwise. A 2×2×2 k-mesh changed those of about 120 defects by 0.2% on average and 3% at most. Harder PAW files at 950 eV changed 115 defects' modes by 0.5% on average and 7% at most. Moving every atom changed three defects' by at most 0.2%. A mode near a band's edge can count as local in one cell and not in another, and one can be missed if it's weakly localised, above all in a gap, or if it lies mostly on a displaced neighbour. Under 1,000 cm⁻¹ HSE06's values, which come from its forces, are now and then rough. ", "definitions": "A local mode here lies outside the perfect crystal's phonon bands (over 1% above their top, or in a gap and 2.5% clear of them), and has at least 30% of its kinetic energy on the light atoms and their neighbours. The defect's other atoms may have modes of their own, which are given apart, and only where they were calculated and lie over 2% above the bands. The point group is that of the atoms within about 3 Å of the defect, to 0.05 Å. Modes that it makes degenerate are given as one, at their mean, since the cell's shape and its k-points can split them, and can lower the point group too. Wavenumbers are harmonic unless they're called anharmonic, and are for each element's commonest isotope. Whether a mode shows in infrared absorption or Raman scattering isn't calculated. A light atom's force constants and own wavenumbers are with every other atom held, along its three principal axes, and aren't lines of a spectrum. Its quartiles are those of the wavenumbers among which its kinetic energy along that axis is shared once all atoms move. Inside the host's bands these are rough, since they rest mostly on the perfect crystal's force constants, and are no sharp lines. A small v is a vacancy.", "structure_in_r²SCAN": {"shape": "One Hf lies on a 6-fold site of Y, with 6 O at 1.97 to 2.21 Å. One Si lies between the sites, with 2 O at 1.71 to 1.72 Å. A 6-fold site of Y is empty, 3.57 Å from the Hf and 1.11 Å from the Si. Those two atoms are 4.03 Å apart.", "point_group": "C1", "atoms_Å": {"Si#1": "0.000 0.000 0.000", "O#2": "0.732 0.353 -1.499", "O#3": "0.649 -1.480 0.601", "Hf#4": "-3.262 -0.538 2.298", "O#5": "-2.131 1.007 1.842"}, "largest_force_left_eV/Å": 0.004}, "electrons_in_r²SCAN": {"net_spin_μB": 1, "moments_in_the_atoms'_spheres_μB": {"Si#1": 0.22}, "least_gap_within_one_spin_at_the_k_point_eV": 1.66, "energies_of_other_net_spins_above_it_unrelaxed_eV": {"3 μB": 3.33}}, "top_of_the_host's_phonon_bands_in_r²SCAN": "619 cm⁻¹, from the force constants of a perfect cell of 160 sites. Those lack the long-range field of the longest longitudinal optical waves, which may lie higher, or in a gap. Without that field a gap among the optical bands can also close, and a mode in it then isn't listed.", "local_modes": [{"r²SCAN_wavenumber_cm⁻¹": 754, "degeneracy": 1, "lies": "22% above the host's phonon bands", "motion": "It mainly stretches O#2–Si#1.", "shares_of_its_kinetic_energy": {"O#2": 0.63, "Si#1": 0.27}, "moves_for_a_longest_of_1": {"Si#1": "-0.18 -0.11 0.45", "O#2": "0.44 0.07 -0.90", "O#3": "0.00 0.05 -0.06", "O#5": "-0.09 -0.08 0.03"}, "changes_of_bonds_with_those_moves": {"Si#1–O#2": 1.49, "Si#1–O#3": -0.25}, "direction_of_Si#1's_move": "25° from a ⟨100⟩ direction", "isotopes_in_r²SCAN": [{"change": "³⁰Si in place of ²⁸Si at Si#1", "wavenumber_cm⁻¹": 748, "shift_cm⁻¹": -6.7}, {"change": "¹⁸O in place of ¹⁶O at O#2", "wavenumber_cm⁻¹": 729, "shift_cm⁻¹": -25.7}], "by_method_cm⁻¹": {"r²SCAN": 754, "HSE06": 764, "PBEsol": 714, "RPBE": 727}, "methods'_range_as_%_of_their_mean": 6.8}, {"r²SCAN_wavenumber_cm⁻¹": 709, "degeneracy": 1, "lies": "15% above the host's phonon bands", "motion": "It mainly stretches O#3–Si#1.", "shares_of_its_kinetic_energy": {"O#3": 0.59, "Si#1": 0.24, "O#2": 0.02}, "moves_for_a_longest_of_1": {"Si#1": "-0.20 0.43 -0.08", "O#2": "0.11 -0.04 -0.16", "O#3": "0.36 -0.90 0.23", "O#5": "0.10 0.13 0.01"}, "changes_of_bonds_with_those_moves": {"Si#1–O#2": 0.1, "Si#1–O#3": 1.47}, "direction_of_Si#1's_move": "22° from a ⟨110⟩ direction", "isotopes_in_r²SCAN": [{"change": "³⁰Si in place of ²⁸Si at Si#1", "wavenumber_cm⁻¹": 703, "shift_cm⁻¹": -5.7}, {"change": "¹⁸O in place of ¹⁶O at O#3", "wavenumber_cm⁻¹": 685, "shift_cm⁻¹": -23.9}], "by_method_cm⁻¹": {"r²SCAN": 709, "HSE06": 714, "PBEsol": 671, "RPBE": 681}, "methods'_range_as_%_of_their_mean": 6.3}], "modes_above_the_bands_on_the_defect's_other_atoms": [{"r²SCAN_wavenumber_cm⁻¹": 738, "atom_with_the_largest_share": "O (66%), 3.0 Å from the nearest light atom, with Hf at 1.97 Å, Y at 2.18 Å, Y at 2.31 Å and O at 2.70 Å"}], "light_atoms_in_r²SCAN": [{"atom": "Si#1", "neighbours_Å": {"O#2": 1.705, "O#3": 1.724}, "angle_between_them_°": 109, "principal_axes": [{"axis": "-0.18 -0.52 0.84", "force_constant_eV/Å²": 24.6, "own_wavenumber_cm⁻¹": 489, "quartiles_cm⁻¹": [260, 300, 740]}, {"axis": "-0.60 0.73 0.32", "force_constant_eV/Å²": 17.9, "own_wavenumber_cm⁻¹": 417, "quartiles_cm⁻¹": [230, 270, 430]}, {"axis": "0.78 0.45 0.44", "force_constant_eV/Å²": 4.74, "own_wavenumber_cm⁻¹": 215, "quartiles_cm⁻¹": [200, 220, 220]}]}], "bonds_by_method_Å": {"mean from Si#1 to O#2 and O#3": {"r²SCAN": 1.714, "HSE06": 1.712, "PBEsol": 1.733, "RPBE": 1.733}}, "host_crystal": {"primitive_cell_Å": ["5.3045 5.3045 5.3045", "5.3045 -5.3045 -5.3045", "-5.3045 5.3045 -5.3045"], "supercell_matrices": {"80 sites": [[1, 0, 1], [0, 1, 1], [-1, -1, 0]]}}, "run_times": ["r²SCAN relaxation, force constants and local modes, in VASP, in the small cell (80 atoms): 6,220 s on 16 vCPUs (AMD EPYC).", "HSE06 relaxation and displacements, in VASP, in the small cell (80 atoms): 5,822 s on 32 vCPUs (Intel Xeon).", "PBEsol relaxation and displacements, in VASP, in the small cell (80 atoms): 1,506 s on 16 vCPUs (Intel Xeon).", "RPBE relaxation and displacements, in VASP, in the small cell (80 atoms): 1,693 s on 16 vCPUs (Intel Xeon).", "r²SCAN single point at another spin, in VASP, in the small cell (80 atoms): 282 s on 16 vCPUs (AMD EPYC)."]}